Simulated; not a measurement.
{"series": "Pairs of Ge on a site of Al with a defect between the sites in wurtzite AlN, at the charge -2", "what_changes": "the partner", "about": "These values are gathered from the members' own records, and the series may have further members that aren't given here. A pair of members is compared in the methods that have both. The methods disagree on it if two put it in opposite orders, each by more than any stated margin, and it's otherwise too close to tell if one is within that margin. Signs are counted likewise. A percentage is null where the mean size is within the margin. Agreement between methods doesn't show that they're right.", "quantities": [{"quantity": "the relaxation volume with the Fermi level tied to the valence band's edge, in Å³", "methods_and_checks": ["Plane-wave PAW DFT, from supercells' stresses, with each method on its own lattice. Against measurements, and as a share of their mean size, HSE06 missed the volumes of 12 dopants in Si, Ge, GaAs and diamond by 20% on average, the pressure shifts of 16 levels in Si, Ge, GaAs and InP by 19%, and the traceless dipoles of 6 defects in Si and diamond by 26%, with every clear sign right. Most of those levels' shifts are largely the band's own. No other host was checked, and so no oxide or nitride."], "members": [{"member": "an interstitial H", "note": "In the search this pair lay above its separated parts at every Fermi level, so it isn't bound, and would last only while they can't move.", "HSE06": 13.7, "DD-r²SCAN": 13.6, "r²SCAN": 13.9}, {"member": "an interstitial N", "HSE06": 14.2, "DD-r²SCAN": 14.0, "r²SCAN": 14.3}], "agreement": {"margin": 0.7, "all methods": {"on_each_member's_sign": {"agree": 2, "disagree": 0}, "on_each_pair's_order": {"agree": 0, "disagree": 0, "too_close_to_tell": 1}}, "DD-r²SCAN against HSE06": {"on_each_member's_sign": {"agree": 2, "disagree": 0}, "on_each_pair's_order": {"agree": 0, "disagree": 0, "too_close_to_tell": 1}, "mean_difference": -0.15, "mean_absolute_difference_as_percent_of_the_mean_size": 1.1, "mean_absolute_difference_in_changes_between_members_as_percent_of_their_mean_size": null}, "r²SCAN against HSE06": {"on_each_member's_sign": {"agree": 2, "disagree": 0}, "on_each_pair's_order": {"agree": 0, "disagree": 0, "too_close_to_tell": 1}, "mean_difference": 0.15, "mean_absolute_difference_as_percent_of_the_mean_size": 1.1, "mean_absolute_difference_in_changes_between_members_as_percent_of_their_mean_size": null}}}]}